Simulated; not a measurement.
{"series": "Adsorption of compounds of Sb on hydroxylated α-Al₂O₃(0001), with 15.3 bridging OH per nm²", "what_changes": "the ligands", "about": "These values are gathered from the members' own records, and the series may have further members that aren't given here. A pair of members is compared in the methods that have both. The methods disagree on it if two put it in opposite orders, each by more than any stated margin, and it's otherwise too close to tell if one is within that margin. Signs are counted likewise. A percentage is null where the mean size is within the margin. Agreement between methods doesn't show that they're right.", "quantities": [{"quantity": "adsorption energy, in eV", "methods_and_checks": ["Plane-wave PAW DFT, with one adsorbate in a periodic slab's cell. A learned potential proposed the poses, r²SCAN+rVV10 relaxed the best, and the other functionals took its lowest structure, which they relaxed again on metals and left as it was elsewhere, so another form may be lower in them. Each value is for the lowest structure found in which the adsorbate stays whole, counted from the clean slab and the free adsorbate, and is negative for binding. A member that reacted in every start, or in effect in its lowest structure, is missing. Reactions weren't searched for and no barrier was calculated, so a member with no remark on a lower product may be only metastable too. Members can also differ in their cell, as each one's coverage shows, and unlike surfaces in their slab's thickness and in how fully they're ended."], "members": [{"member": "SbH3", "note": "0.7 per nm²; no bond to the surface; its class is unchecked against measurements", "r²SCAN+rVV10": -0.41, "rev-vdW-DF2": -0.37, "RPBE-D3": -0.43, "HSE06-D3": -0.54, "ωB97M-V": -0.44}, {"member": "SbCl3", "note": "0.7 per nm²; Sb bonded to the surface's O at 2.31 Å, hydrogen-bonded, with 1 Sb–Cl bond much stretched; its class is unchecked against measurements; its own record has a doubt", "r²SCAN+rVV10": -1.2, "rev-vdW-DF2": -1.21, "RPBE-D3": -1.1, "HSE06-D3": -1.42, "ωB97M-V": -1.1}, {"member": "SbBr3", "note": "0.7 per nm²; Sb bonded to the surface's O at 2.33 Å, hydrogen-bonded; its class is unchecked against measurements", "r²SCAN+rVV10": -1.31, "rev-vdW-DF2": -1.31, "RPBE-D3": -1.24, "HSE06-D3": -1.61, "ωB97M-V": -1.19}, {"member": "SbI3", "note": "0.7 per nm²; Sb partly bonded to the surface's Al at 3.18 Å, hydrogen-bonded; its class is unchecked against measurements", "r²SCAN+rVV10": -1.24, "rev-vdW-DF2": -1.28, "RPBE-D3": -1.33, "HSE06-D3": -1.63, "ωB97M-V": -1.12}, {"member": "SbMe3", "note": "0.7 per nm²; no bond to the surface; its class is unchecked against measurements", "r²SCAN+rVV10": -0.57, "rev-vdW-DF2": -0.5, "RPBE-D3": -0.6, "HSE06-D3": -0.73, "ωB97M-V": -0.6}, {"member": "SbEt3", "note": "0.7 per nm²; no bond to the surface; its class is unchecked against measurements", "r²SCAN+rVV10": -0.71, "rev-vdW-DF2": -0.62, "RPBE-D3": -0.75, "HSE06-D3": -0.88, "ωB97M-V": -0.77}, {"member": "Sb(OEt)3", "note": "0.7 per nm²; Sb partly bonded to the surface's O at 2.56 Å, hydrogen-bonded; its class is unchecked against measurements", "r²SCAN+rVV10": -1.4, "rev-vdW-DF2": -1.27, "RPBE-D3": -1.28, "HSE06-D3": -1.56, "ωB97M-V": -1.4}, {"member": "Sb(NMe2)3", "note": "0.7 per nm²; hydrogen-bonded; its class is unchecked against measurements", "r²SCAN+rVV10": -0.86, "rev-vdW-DF2": -0.76, "RPBE-D3": -0.92, "HSE06-D3": -1.02, "ωB97M-V": -0.96}, {"member": "Sb(SiMe3)3", "note": "0.7 per nm²; no bond to the surface; its class is unchecked against measurements", "r²SCAN+rVV10": -0.97, "rev-vdW-DF2": -0.9, "RPBE-D3": -1.05, "HSE06-D3": -1.34, "ωB97M-V": -1.06}], "agreement": {"margin": 0.05, "all methods": {"on_each_member's_sign": {"agree": 9, "disagree": 0}, "on_each_pair's_order": {"agree": 31, "disagree": 2, "too_close_to_tell": 3}}, "rev-vdW-DF2 against r²SCAN+rVV10": {"on_each_member's_sign": {"agree": 9, "disagree": 0}, "on_each_pair's_order": {"agree": 32, "disagree": 0, "too_close_to_tell": 4}, "mean_difference": 0.05, "mean_absolute_difference_as_percent_of_the_mean_size": 6.3, "mean_absolute_difference_in_changes_between_members_as_percent_of_their_mean_size": 16.1}, "RPBE-D3 against r²SCAN+rVV10": {"on_each_member's_sign": {"agree": 9, "disagree": 0}, "on_each_pair's_order": {"agree": 31, "disagree": 1, "too_close_to_tell": 4}, "mean_difference": -0.00333, "mean_absolute_difference_as_percent_of_the_mean_size": 7.0, "mean_absolute_difference_in_changes_between_members_as_percent_of_their_mean_size": 21.9}, "HSE06-D3 against r²SCAN+rVV10": {"on_each_member's_sign": {"agree": 9, "disagree": 0}, "on_each_pair's_order": {"agree": 32, "disagree": 1, "too_close_to_tell": 3}, "mean_difference": -0.229, "mean_absolute_difference_as_percent_of_the_mean_size": 23.8, "mean_absolute_difference_in_changes_between_members_as_percent_of_their_mean_size": 26.5}, "ωB97M-V against r²SCAN+rVV10": {"on_each_member's_sign": {"agree": 9, "disagree": 0}, "on_each_pair's_order": {"agree": 34, "disagree": 0, "too_close_to_tell": 2}, "mean_difference": 0.00333, "mean_absolute_difference_as_percent_of_the_mean_size": 7.5, "mean_absolute_difference_in_changes_between_members_as_percent_of_their_mean_size": 24.5}}}]}